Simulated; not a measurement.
{"title": "A molecule breaks one of a surface atom's bonds (the etchant: CF₄; the proton's relay: none; the surface: amorphous Si₃N₄ with 4.3 F and 4.3 NH per nm²; the site: 2; the bond: to *N (a back bond); the atom's end groups: F₂; the atom's bonds to the solid: 2; the earlier steps: 1 × HF)", "sort": "a molecule breaks one of a surface atom's bonds", "series": [{"series": "A molecule breaks one of a surface atom's bonds (the proton's relay: none; the surface: amorphous Si₃N₄ with 4.3 F and 4.3 NH per nm²; the site: 2; the bond: to *N (a back bond); the atom's end groups: F₂; the atom's bonds to the solid: 2; the earlier steps: 1 × HF)", "what_changes": "the etchant", "here": "CF₄"}, {"series": "A molecule breaks one of a surface atom's bonds (the etchant: CF₄; the proton's relay: none; the atom's end groups: F₂; the atom's bonds to the solid: 2; the earlier steps: 1 × HF; the kind of bond: one to the solid)", "what_changes": "the surface and its site", "here": "amorphous Si₃N₄ with 4.3 F and 4.3 NH per nm²; site 2; (*N)₂SiF₂; bond to *N (a back bond)"}, {"series": "A molecule breaks one of a surface atom's bonds (the etchant: CF₄; the proton's relay: none; the surface: amorphous Si₃N₄ with 4.3 F and 4.3 NH per nm²; the site: 2; the atom's end groups at first: F; the kind of bond: one to the solid; the earlier steps' gas: HF)", "what_changes": "the number of earlier steps on that atom", "here": "1, (*N)₂SiF₂, bond to *N (a back bond)"}], "method": "The structures were to be converged with r²SCAN+rVV10 on a slab, in VASP 6.6.1, after any search for them with a learned potential.", "no_result": "The potential found no product of an earlier step that holds together. ", "run_times": ["search for the lowest product with the learned potential PET-MAD and D3(BJ), 2 runs (97 atoms): 354 to 442 s each on 16 vCPUs (AMD EPYC, Intel Xeon)."]}